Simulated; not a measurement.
{"material": "Pnma NiGe(101) on Pmn2₁ Ag₃AsS₄(010)", "family": "metals on semiconductors and insulators", "design": {"substrate": "Ag3AsS4", "film": "NiGe", "fit": 1}, "method": "One abrupt interface between two stoichiometric slabs in vacuum, at 0 K, with the film strained to the substrate. Indices are on the axes of each space group's standard setting. Each crystal was relaxed beforehand in r²SCAN+rVV10 in VASP. The learned potential PET-MAD ranked its faces and endings, and with D3 chose the arrangement, and but for magnetic metals and some other magnets set the film's thinning and inner displacements and each slab's far face, which DFT holds as they are. r²SCAN+rVV10 in our DFT code (PAW, 480 eV, dipole correction) relaxed up to 6 Å on each side of the interface, and the same atoms of each slab alone, for up to three pairs of endings. The values are those of the pair with the highest work of separation less the cost of its two cuts, which is the potential's less what the bare slabs gain in DFT. Band edges are those of the unstrained bulk crystals in HSE06, plus any spin–orbit shift from r²SCAN in VASP, lined up by the atoms' potentials in each slab's middle, and followed to the interface along any field there.", "check_against_measurements": {"summary": "The barriers were compared with published measurements on 249 pairs, whatever face was measured and with a pair's two barriers related by its measured gap, and were 0.45 eV off for electrons and 0.53 for holes (root mean square), with the largest misses on wide gaps. Their differences between two substrates under one metal beat predicting none, though for electrons only narrowly without the gaps of over 5 eV, but those between two metals on one substrate didn't: they were 0.44 eV off against 0.38, though 70% of those measured at 0.2 eV or more had the right sign. The works were compared with those of 62 pairs, mostly from liquid drops on ceramics or glass and then raised by 28% (the median by which the solid metals' calculated surface energies exceed their liquids' measured surface tensions), and were 0.76 J/m² too high on average, most of all on nitrides, SiC and diamond, and their differences were worse than predicting none (1.04 against 0.54 J/m²). The dipole is unchecked. Where two metals' barriers were calculated to differ by 0.65 eV or more, the measured difference was typically a third of that, so a ranking of metals is the calculation's, and may not hold in real contacts. The 25 electron barriers that were calculated at 0.6 eV or less, with 1.5 eV or more for holes, were 0.5 eV too low on average. About a fifth of the library was added after this comparison: most of its magnets, ordered alloys and semimetals, every crystal of over 24 atoms, and those with Pr, Nd or a noble gas. Eleven electron barriers with those metals, seven of them Cr's, were then 0.77 eV off, or 0.43 without Cr on BN, which was 2.2 eV too low. Three more were stopped unfinished.", "properties": {"electron barrier": {"bar": "missed, with an error in a change of substrate of 0.63 eV, against a bar of 0.40 and 1.31 for predicting no change", "least_change_taken_as_resolved": "0.65 eV"}, "hole barrier": {"bar": "missed, with an error in a change of substrate of 0.80 eV, against a bar of 0.40 and 1.71 for predicting no change", "least_change_taken_as_resolved": "0.8 eV"}}, "failed": {"a barrier's change between two metals on one substrate": "an error of 0.44 eV, against a bar of 0.40 and 0.38 for predicting no change", "work of separation": "an error in a change of 1.04 J/m², against a bar of 0.45 and 0.54 for predicting no change"}}, "known_limit": "Against measurements of liquid metals on crystals with a gap, this method's works of separation did worse than predicting no change. They are those of ideal, clean faces, and can be many times the measured ones, above all on diamond, SiC and nitrides.", "warnings": ["Nothing tests how far the two crystals would react in time, or whether this interface could be grown. Other faces, endings or oxygen contents can give very different values."], "caution": "Some of these results are doubtful; see the notes after them.", "substrate": {"formula": "Ag3AsS4", "space_group": "Pmn2_1", "lattice_lengths_A": [7.725, 6.966, 6.558], "face": "(010)", "cells_in_the_ending": 1, "outer_planes_before_relaxing": "S₂, Ag₂ at 0.3 Å, AgAsS at 1.2 Å, S at 1.7 Å", "on_the_relaxed_bare_face": "each element's outermost atom lies at a depth of 0.0 Å for S, 1.0 Å for Ag and 1.1 Å for As", "hse06_gap_eV": 1.59, "r2scan_rvv10_gap_without_spin_orbit_coupling_eV": 0.87, "spin_orbit_coupling_included": true, "bare_ionisation_energy_eV": 6.25, "bare_electron_affinity_eV": 4.66}, "film": {"formula": "NiGe", "space_group": "Pnma", "lattice_lengths_A": [5.315, 3.426, 5.777], "face": "(101)", "cells_in_the_ending": 1, "outer_planes_before_relaxing": "Ge, Ni₂Ge at 0.8 Å, Ni₂Ge at 2.3 Å", "on_the_relaxed_bare_face": "each element's outermost atom lies at a depth of 0.0 Å for Ge and 0.8 Å for Ni", "note": "The lattice lengths are the unstrained crystal's, and the bare levels the strained film's.", "bare_work_function_eV": 4.91}, "fit": "2 cells of NiGe(101) on 1 of Ag₃AsS₄(010), with [010] along [001], in 50.7 Å² and 112 atoms; the film is strained by −1.6% and −4.3% in the plane and +2.6% along its normal", "values": {"electron_barrier_eV": 0.38, "hole_barrier_eV": 1.21, "work_of_separation_J_per_m2": 1.24, "shortest_distance_across_A": 2.23, "interface_dipole_eV": -0.12}, "standard_errors": {}, "definitions": {"electron_barrier_eV": "The substrate's conduction edge less the Fermi level.", "hole_barrier_eV": "The Fermi level less the substrate's valence edge.", "work_of_separation_J_per_m2": "The energy to part the interface into two relaxed slabs, with the film still strained.", "shortest_distance_across_A": "The shortest distance between an atom of the substrate and one of the film.", "interface_dipole_eV": "How far joining raises the film's levels against the substrate's, from where a common vacuum level puts them."}, "search": ["the learned potential PET-MAD, with D3's dispersion, relaxed 32 placings of 2 pairs of endings, and has a work of separation of 1.37 J/m² for this one", "Ag₃AsS₄ ends, before relaxing and in one cell of its face, in S₂, Ag₂ at 0.3 Å, AgAsS at 1.2 Å, S at 1.7 Å", "NiGe ends, before relaxing and in one cell of its face, in Ge, Ni₂Ge at 0.8 Å, Ni₂Ge at 2.3 Å"], "other_endings": ["in the same DFT with NiGe ending in Ni₂Ge, Ge at 0.8 Å, Ge at 1.6 Å, Ni₂Ge at 2.4 Å, which ranks 0.04 J/m² behind: electron barrier 0.39 eV, hole barrier 1.20 eV, dipole −0.29 eV and work of separation 1.39 J/m², with a bare work function of 4.76 eV for NiGe and Ni–S nearest across (its joined cell's furthest atom, of Ag, moved 0.79 Å)"], "bonding": "shortest distance across 2.23 Å (Ni–S, the film's atom first); contacts within 1.17 times their covalent radii and 0.7 Å of both atoms' shortest: Ni–S 5.9 per nm² at 2.23–2.29 Å, Ge–S 3.9 per nm² at 2.31–2.40 Å, Ge–Ag 7.9 per nm² at 2.61–2.89 Å, Ni–Ag 5.9 per nm² at 2.63–2.78 Å", "structure": {"cell_A": [[6.558, 0.0, 0.0], [0.0, 7.725, 0.0], [0.0, 0.0, 51.84]], "symbols": "S S Ag Ag As S Ag S S Ag S As Ag Ag S S S S Ag Ag As S Ag S S Ag S As Ag Ag S S S S Ag Ag As S Ag S S Ag S As Ag Ag S S S S Ag Ag As S Ag S S Ag S As Ag Ag S S Ge Ge Ni Ni Ni Ni Ge Ge Ge Ge Ni Ni Ni Ni Ge Ge Ge Ge Ni Ni Ni Ni Ge Ge Ge Ge Ni Ni Ni Ni Ge Ge Ge Ge Ni Ni Ni Ni Ge Ge Ge Ge Ni Ni Ni Ni Ge Ge", "substrate_atoms": 64, "positions_from_the_learned_potential_A": [[6.11, 2.11, 6.66], [6.11, 5.63, 6.67], [3.9, 1.76, 7.63], [3.9, 5.95, 7.63], [0.22, 3.87, 7.79], [2.41, 3.86, 7.73], [6.39, 0.01, 8.08], [2.48, 0.0, 8.6], [5.9, 3.86, 9.83], [3.29, 3.86, 10.14], [5.66, 7.72, 10.53], [3.47, 7.72, 10.57], [0.34, 2.12, 11.33], [0.34, 5.61, 11.33], [2.79, 1.78, 11.64], [2.79, 5.94, 11.64], [6.07, 2.08, 13.76], [6.07, 5.64, 13.76], [3.62, 1.75, 14.07], [3.62, 5.98, 14.07], [0.19, 3.86, 14.87], [2.37, 3.86, 14.87], [6.53, 0.0, 15.13], [2.55, 0.0, 15.51], [5.83, 3.86, 16.86], [3.25, 3.86, 17.24], [5.65, 0.0, 17.49], [3.47, 0.0, 17.5], [0.34, 2.12, 18.3], [0.34, 5.61, 18.3], [2.79, 1.78, 18.6], [2.79, 5.94, 18.6], [6.07, 2.08, 20.73], [6.07, 5.64, 20.73], [3.62, 1.75, 21.04], [3.62, 5.98, 21.04], [0.19, 3.86, 21.83], [2.37, 3.86, 21.84], [6.53, 0.0, 22.09], [2.55, 0.0, 22.47], [5.83, 3.86, 23.82], [3.25, 3.86, 24.21], [5.65, 0.0, 24.46], [3.47, 0.0, 24.47], [0.34, 2.12, 25.26], [0.34, 5.61, 25.26], [2.79, 1.78, 25.57], [2.79, 5.94, 25.57], [6.07, 2.08, 27.7], [6.07, 5.64, 27.7], [3.58, 1.43, 28.01], [3.6, 5.72, 27.93], [0.2, 3.87, 28.8], [2.38, 3.64, 28.87], [0.26, 0.01, 28.9], [2.67, 7.41, 29.63], [5.93, 4.13, 30.83], [3.46, 5.01, 30.78], [5.7, 0.24, 31.21], [3.51, 0.74, 31.43], [6.53, 2.23, 32.42], [6.3, 6.11, 32.7], [2.82, 3.42, 32.83], [2.97, 6.71, 32.99], [2.91, 3.18, 45.18], [2.91, 6.49, 44.65], [4.55, 4.8, 44.38], [2.91, 1.03, 44.25], [4.55, 7.1, 42.92], [2.91, 3.33, 42.81], [4.55, 1.66, 42.72], [4.55, 4.87, 42.06], [2.91, 6.9, 41.21], [2.91, 2.36, 40.54], [4.55, 0.7, 40.39], [2.91, 4.63, 40.35], [4.54, 2.95, 38.89], [2.94, 6.88, 38.85], [4.56, 5.22, 38.67], [4.55, 0.69, 38.02], [2.91, 2.75, 37.21], [2.9, 5.91, 36.56], [4.56, 4.28, 36.38], [2.81, 0.47, 36.36], [4.36, 6.49, 34.75], [2.98, 2.66, 34.94], [4.58, 1.03, 34.84], [4.69, 4.29, 34.01], [6.19, 3.18, 45.18], [6.19, 6.49, 44.65], [1.27, 4.8, 44.38], [6.19, 1.03, 44.25], [1.27, 7.1, 42.92], [6.19, 3.33, 42.81], [1.27, 1.66, 42.72], [1.27, 4.87, 42.06], [6.19, 6.9, 41.21], [6.19, 2.36, 40.54], [1.27, 0.7, 40.39], [6.19, 4.63, 40.35], [1.28, 2.98, 38.9], [6.17, 6.89, 38.83], [1.26, 5.25, 38.67], [1.28, 0.7, 38.1], [6.19, 2.74, 37.23], [6.19, 5.96, 36.38], [1.26, 4.27, 36.37], [6.31, 0.47, 36.35], [1.47, 6.55, 34.75], [6.14, 2.71, 34.94], [1.24, 1.12, 34.59], [1.08, 4.32, 34.04]], "relaxed_positions_A": [[6.11, 2.11, 6.66], [6.11, 5.63, 6.67], [3.9, 1.76, 7.63], [3.9, 5.95, 7.63], [0.22, 3.87, 7.79], [2.41, 3.86, 7.73], [6.39, 0.01, 8.08], [2.48, 0.0, 8.6], [5.9, 3.86, 9.83], [3.29, 3.86, 10.14], [5.66, 7.72, 10.53], [3.47, 7.72, 10.57], [0.34, 2.12, 11.33], [0.34, 5.61, 11.33], [2.79, 1.78, 11.64], [2.79, 5.94, 11.64], [6.07, 2.08, 13.76], [6.07, 5.64, 13.76], [3.62, 1.75, 14.07], [3.62, 5.98, 14.07], [0.19, 3.86, 14.87], [2.37, 3.86, 14.87], [6.53, 0.0, 15.13], [2.55, 0.0, 15.51], [5.83, 3.86, 16.86], [3.25, 3.86, 17.24], [5.65, 0.0, 17.49], [3.47, 0.0, 17.5], [0.34, 2.12, 18.3], [0.34, 5.61, 18.3], [2.79, 1.78, 18.6], [2.79, 5.94, 18.6], [6.07, 2.08, 20.73], [6.07, 5.64, 20.73], [3.62, 1.75, 21.04], [3.62, 5.98, 21.04], [0.19, 3.86, 21.83], [2.37, 3.86, 21.84], [6.53, 0.0, 22.09], [2.55, 0.0, 22.47], [5.83, 3.86, 23.82], [3.25, 3.86, 24.21], [5.65, 0.0, 24.46], [3.47, 0.0, 24.47], [0.34, 2.12, 25.26], [0.34, 5.61, 25.26], [2.79, 1.78, 25.57], [2.79, 5.94, 25.57], [6.07, 2.08, 27.7], [6.07, 5.64, 27.7], [3.57, 1.47, 28.02], [3.6, 5.74, 27.94], [0.2, 3.87, 28.81], [2.38, 3.68, 28.89], [0.25, 0.01, 28.87], [2.66, 7.43, 29.62], [5.91, 4.13, 30.83], [3.43, 5.05, 30.82], [5.69, 0.24, 31.18], [3.52, 0.78, 31.4], [6.54, 2.22, 32.43], [6.27, 6.15, 32.76], [2.81, 3.46, 32.84], [3.0, 6.74, 33.03], [2.91, 3.15, 45.21], [2.92, 6.45, 44.68], [4.56, 4.77, 44.41], [2.92, 0.99, 44.28], [4.55, 7.06, 42.95], [2.91, 3.3, 42.84], [4.55, 1.63, 42.75], [4.56, 4.84, 42.09], [2.91, 6.86, 41.24], [2.92, 2.32, 40.57], [4.56, 0.67, 40.42], [2.92, 4.6, 40.38], [4.54, 2.94, 38.92], [2.94, 6.86, 38.9], [4.57, 5.21, 38.69], [4.55, 0.68, 38.03], [2.91, 2.75, 37.21], [2.9, 5.91, 36.55], [4.59, 4.3, 36.41], [2.83, 0.48, 36.36], [4.37, 6.51, 34.77], [3.01, 2.68, 34.95], [4.6, 1.05, 34.8], [4.7, 4.3, 34.05], [6.19, 3.15, 45.21], [6.19, 6.45, 44.68], [1.28, 4.77, 44.41], [6.19, 0.99, 44.28], [1.27, 7.06, 42.95], [6.19, 3.3, 42.84], [1.28, 1.63, 42.75], [1.28, 4.84, 42.09], [6.19, 6.86, 41.24], [6.19, 2.32, 40.57], [1.28, 0.67, 40.42], [6.19, 4.6, 40.38], [1.29, 2.96, 38.93], [6.17, 6.89, 38.89], [1.26, 5.24, 38.69], [1.29, 0.68, 38.11], [6.2, 2.72, 37.26], [6.21, 5.97, 36.41], [1.24, 4.27, 36.4], [6.32, 0.47, 36.33], [1.48, 6.59, 34.74], [6.16, 2.74, 34.98], [1.27, 1.16, 34.57], [1.07, 4.35, 34.07]], "largest_force_eV_per_A": 0.016}, "notes_on_the_results": {"warnings": ["The joined cell has rearranged, moving an atom of S in Ag₃AsS₄ by 1.7 Å, and another search could end elsewhere.", "The crystals have begun to react or mix, and the values include that. These atoms have lost at least half of their shortest bonds to their own crystal, and are bonded to the other: 1 S of Ag₃AsS₄ (from Ag to Ni)."]}, "run_times": ["structure search with the learned potential PET-MAD and D3 (112 atoms): 221 s on 16 vCPUs (AMD EPYC).", "r²SCAN+rVV10 potentials and edges of a bulk crystal in our DFT code (16 atoms): 13 s on 16 vCPUs (AMD EPYC).", "HSE06 band edges of a bulk crystal in our DFT code (16 atoms): 12 s on 16 vCPUs (Intel Xeon).", "r²SCAN+rVV10 relaxation of a slab in our DFT code, 5 runs (48 to 112 atoms): 88 to 749 s each on 16 vCPUs (AMD EPYC, Intel Xeon).", "r²SCAN+rVV10 single point of a slab in our DFT code, 5 runs (48 to 112 atoms): 80 to 564 s each on 16 vCPUs (AMD EPYC, Intel Xeon)."]}